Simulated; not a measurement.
{"material": "P-4m2 Si₃Ge(112) [diamond structure (110)] on R-3 MgTiO₃(01-12)", "family": "junctions of semiconductors and insulators", "design": {"substrate": "MgTiO3", "film": "Si3Ge", "fit": 1}, "method": "One abrupt interface between two stoichiometric slabs in vacuum, at 0 K, with the film strained to the substrate. Indices are on the axes of each space group's standard setting. Each crystal was relaxed beforehand in r²SCAN+rVV10 in VASP. The learned potential PET-MAD ranked its faces and endings, and with D3 chose the arrangement, and but for magnetic metals and some other magnets set the film's thinning and inner displacements and each slab's far face, which DFT holds as they are. r²SCAN+rVV10 in our DFT code (PAW, 480 eV, dipole correction) relaxed up to 6 Å on each side of the interface, and the same atoms of each slab alone, for up to three pairs of endings. The values are those of the pair with the highest work of separation less the cost of its two cuts, which is the potential's less what the bare slabs gain in DFT. Band edges are those of the unstrained bulk crystals in HSE06, plus any spin–orbit shift from r²SCAN in VASP, lined up by the atoms' potentials in each slab's middle, and followed to the interface along any field there.", "check_against_measurements": {"summary": "The valence offsets were compared with published measurements on 103 pairs, whatever face was measured, and the conduction offsets on 40, many of them derived from measured gaps. They were 0.91 and 0.93 eV off (root mean square). Half of the valence offsets were within 0.38 eV, but 19 missed by over 1 eV, and the worst by 3.9 eV. Sorted afterwards, those with a face that is said to be made neutral by a partly filled plane, or with a warning of a field, did no better than predicting no change, and those with a gap of over 6 eV were about 1.2 eV off. The work and the dipole are unchecked. About a fifth of the library was added after this comparison: most of its magnets, ordered alloys and semimetals, every crystal of over 24 atoms, and those with Pr, Nd or a noble gas.", "properties": {"valence offset": {"bar": "missed, with a mean error in a change of 0.92 eV, against a bar of 0.35 and 1.76 for predicting no change", "least_change_taken_as_resolved": "0.95 eV"}, "conduction offset": {"bar": "missed, with a mean error in a change of 0.70 eV, against a bar of 0.35 and 1.42 for predicting no change", "least_change_taken_as_resolved": "0.95 eV"}}}, "known_limit": "Our DFT code often warns that a k-mesh, which is shifted off Γ, lacks the crystal's symmetry. For 107 bulk crystals with that warning, the HSE06 gaps were within 0.1 eV of VASP's. Its effect on the slabs is untested.", "warnings": ["Si₃Ge is a small ordered cell, which stands for a crystal whose mixed atoms are usually disordered. Its gap and band edges may differ from a random one's by a few tenths of an eV.", "Nothing tests how far the two crystals would react in time, or whether this interface could be grown. Other faces, endings or oxygen contents can give very different values."], "caution": "Some of these results are doubtful; see the notes after them.", "substrate": {"formula": "MgTiO3", "space_group": "R-3", "lattice_lengths_A": [5.045, 5.045, 13.805], "face": "(01-12)", "cells_in_the_ending": 1, "outer_planes_before_relaxing": "O₂, MgTi at 0.4 Å, O₂ at 1.2 Å, MgTiO at 2.1 Å", "on_the_relaxed_bare_face": "each element's outermost atom lies at a depth of 0.0 Å for O, 0.4 Å for Mg and 0.5 Å for Ti", "hse06_gap_eV": 5.27, "r2scan_rvv10_gap_without_spin_orbit_coupling_eV": 4.02, "spin_orbit_coupling_included": false, "bare_ionisation_energy_eV": 7.64, "bare_electron_affinity_eV": 2.37}, "film": {"formula": "Si3Ge", "space_group": "P-4m2", "lattice_lengths_A": [3.868, 3.868, 5.496], "face": "(112)", "cells_in_the_ending": 1, "outer_planes_before_relaxing": "Si₃Ge, Si₃Ge at 2.0 Å", "on_the_relaxed_bare_face": "each element's outermost atom lies at a depth of 0.0 Å for Ge and 0.2 Å for Si", "note": "The lattice lengths are the unstrained crystal's, and the bare levels the strained film's.", "hse06_gap_eV": 0.82, "r2scan_rvv10_gap_without_spin_orbit_coupling_eV": 0.47, "spin_orbit_coupling_included": true, "bare_ionisation_energy_eV": 5.24, "bare_electron_affinity_eV": 4.41}, "fit": "2 cells of Si₃Ge(112) on 3 of MgTiO₃(01-12), with [1-10] along [01-1-1], in 82.4 Å² and 254 atoms; the film is strained by −0.4% and −2.4% in the plane and +0.7% along its normal", "values": {"valence_offset_eV": 4.07, "conduction_offset_eV": -0.37, "work_of_separation_J_per_m2": 1.31, "shortest_distance_across_A": 1.69, "interface_dipole_eV": 1.67, "alignment": "straddling (type I), with the lower conduction edge in Si₃Ge and the higher valence edge in Si₃Ge"}, "standard_errors": {}, "definitions": {"valence_offset_eV": "The film's valence edge less the substrate's.", "conduction_offset_eV": "The film's conduction edge less the substrate's.", "work_of_separation_J_per_m2": "The energy to part the interface into two relaxed slabs, with the film still strained.", "shortest_distance_across_A": "The shortest distance between an atom of the substrate and one of the film.", "interface_dipole_eV": "How far joining raises the film's levels against the substrate's, from where a common vacuum level puts them."}, "search": ["the learned potential PET-MAD, with D3's dispersion, relaxed 32 placings, and has a work of separation of 1.45 J/m² for this one", "MgTiO₃ ends, before relaxing and in one cell of its face, in O₂, MgTi at 0.4 Å, O₂ at 1.2 Å, MgTiO at 2.1 Å", "Si₃Ge ends, before relaxing and in one cell of its face, in Si₃Ge, Si₃Ge at 2.0 Å", "Si₃Ge's indices are on its ordered cell's axes, and its (112) is the (110) face of its parent diamond structure", "the far face of Si₃Ge, away from the interface, is capped with hydrogen, which the count of atoms includes"], "other_endings": [], "bonding": "shortest distance across 1.69 Å (Si–O, the film's atom first); contacts within 1.17 times their covalent radii and 0.7 Å of both atoms' shortest: Si–O 3.6 per nm² at 1.69–1.74 Å, Ge–O 1.2 per nm² at 1.96 Å, Si–Ti 2.4 per nm² at 2.50–2.56 Å, Ge–Ti 1.2 per nm² at 2.61 Å, Si–Mg 1.2 per nm² at 2.64 Å", "structure": {"cell_A": [[0.0, 5.446, 0.0], [-15.134, 0.0, 0.0], [0.0, 0.0, 56.0]], "symbols": "O O Ti Mg O O Mg Ti O O O O Ti Mg O O Mg Ti O O O O Ti Mg O O Mg Ti O O O O Ti Mg O O Mg Ti O O O O Ti Mg O O Mg Ti O O O O Ti Mg O O Mg Ti O O O O Ti Mg O O Mg Ti O O O O Ti Mg O O Mg Ti O O O O Ti Mg O O Mg Ti O O O O Ti Mg O O Mg Ti O O O O Ti Mg O O Mg Ti O O O O Ti Mg O O Mg Ti O O O O Ti Mg O O Mg Ti O O O O Ti Mg O O Mg Ti O O O O Ti Mg O O Mg Ti O O Si Ge Si Si Si Ge Si Si Si Ge Si Si Si Ge Si Si Si Ge Si Si Si Ge Si Si Si Ge Si Si Si Ge Si Si Si Ge Si Si Si Ge Si Si Si Ge Si Si Si Ge Si Si H H H H Si Ge Si Si Si Ge Si Si Si Ge Si Si Si Ge Si Si Si Ge Si Si Si Ge Si Si Si Ge Si Si Si Ge Si Si Si Ge Si Si Si Ge Si Si Si Ge Si Si Si Ge Si Si H H H H", "substrate_atoms": 150, "positions_from_the_learned_potential_A": [[-5.75, 3.89, 7.17], [-6.65, 1.09, 7.29], [-10.28, 0.08, 7.69], [-7.44, 2.95, 7.6], [-9.03, 1.64, 8.16], [-8.5, 4.52, 8.31], [-10.02, 3.15, 9.06], [-7.67, 0.56, 9.04], [-5.89, 5.25, 9.41], [-6.85, 2.48, 9.54], [-8.28, 0.66, 10.8], [-9.24, 3.35, 10.94], [-7.55, 2.6, 11.23], [-5.05, 5.29, 11.25], [-6.58, 4.0, 11.97], [-6.03, 1.43, 12.06], [-7.57, 0.13, 12.78], [-5.04, 2.84, 12.79], [-8.41, 2.08, 13.08], [-9.39, 4.78, 13.19], [-5.74, 2.99, 14.52], [-6.73, 0.24, 14.63], [-10.09, 4.92, 14.92], [-7.57, 2.19, 14.93], [-9.11, 0.89, 15.65], [-8.55, 3.77, 15.75], [-10.09, 2.47, 16.47], [-7.57, 5.18, 16.48], [-5.89, 4.41, 16.77], [-6.87, 1.67, 16.88], [-8.26, 5.33, 18.21], [-9.25, 2.58, 18.32], [-7.57, 1.81, 18.61], [-5.04, 4.52, 18.62], [-6.57, 3.2, 19.38], [-6.03, 0.64, 19.49], [-7.58, 4.77, 20.19], [-5.07, 2.05, 20.18], [-8.41, 1.27, 20.47], [-9.39, 3.97, 20.59], [-5.77, 2.23, 21.94], [-6.73, 4.84, 22.15], [-10.18, 4.12, 22.29], [-7.54, 1.31, 22.32], [-9.08, 0.01, 23.12], [-8.52, 2.84, 23.14], [-10.08, 1.69, 23.75], [-7.64, 4.26, 23.86], [-5.94, 3.51, 24.63], [-6.84, 0.77, 24.55], [-0.71, 3.89, 7.17], [-1.61, 1.09, 7.29], [-5.23, 0.08, 7.69], [-2.39, 2.95, 7.6], [-3.98, 1.64, 8.16], [-3.46, 4.52, 8.31], [-4.98, 3.15, 9.06], [-2.63, 0.56, 9.04], [-0.84, 5.25, 9.41], [-1.81, 2.48, 9.54], [-3.24, 0.66, 10.8], [-4.2, 3.35, 10.94], [-2.51, 2.6, 11.23], [-0.0, 5.29, 11.25], [-1.53, 4.0, 11.97], [-0.98, 1.43, 12.06], [-2.52, 0.13, 12.78], [-0.0, 2.84, 12.79], [-3.36, 2.08, 13.08], [-4.35, 4.78, 13.19], [-0.7, 2.99, 14.52], [-1.68, 0.24, 14.63], [-5.04, 4.92, 14.92], [-2.52, 2.19, 14.93], [-4.06, 0.89, 15.65], [-3.51, 3.77, 15.75], [-5.04, 2.47, 16.47], [-2.52, 5.18, 16.48], [-0.84, 4.41, 16.77], [-1.83, 1.67, 16.88], [-3.22, 5.33, 18.21], [-4.2, 2.58, 18.32], [-2.52, 1.81, 18.61], [-0.0, 4.52, 18.62], [-1.53, 3.22, 19.35], [-0.98, 0.66, 19.46], [-2.51, 4.83, 20.15], [-0.01, 2.07, 20.15], [-3.36, 1.34, 20.47], [-4.33, 4.01, 20.57], [-0.65, 2.27, 21.89], [-1.66, 4.77, 21.96], [-4.95, 4.12, 22.26], [-2.55, 1.68, 22.28], [-4.13, 0.2, 22.92], [-3.65, 3.1, 23.23], [-5.04, 1.7, 23.96], [-2.53, 4.78, 23.84], [-1.04, 3.66, 24.44], [-1.78, 0.92, 23.95], [-10.8, 3.89, 7.17], [-11.69, 1.09, 7.29], [-0.19, 0.08, 7.69], [-12.48, 2.95, 7.6], [-14.07, 1.64, 8.16], [-13.55, 4.52, 8.31], [-15.07, 3.15, 9.06], [-12.72, 0.56, 9.04], [-10.93, 5.25, 9.41], [-11.9, 2.48, 9.54], [-13.32, 0.66, 10.8], [-14.29, 3.35, 10.94], [-12.6, 2.6, 11.23], [-10.09, 5.29, 11.25], [-11.62, 4.0, 11.97], [-11.07, 1.43, 12.06], [-12.61, 0.13, 12.78], [-10.09, 2.84, 12.79], [-13.45, 2.08, 13.08], [-14.44, 4.78, 13.19], [-10.79, 2.99, 14.52], [-11.77, 0.24, 14.63], [-15.13, 4.92, 14.92], [-12.61, 2.19, 14.93], [-14.15, 0.89, 15.65], [-13.6, 3.77, 15.75], [-15.13, 2.47, 16.47], [-12.61, 5.18, 16.48], [-10.93, 4.41, 16.77], [-11.91, 1.67, 16.88], [-13.31, 5.33, 18.21], [-14.29, 2.58, 18.32], [-12.61, 1.81, 18.61], [-10.09, 4.52, 18.62], [-11.62, 3.21, 19.35], [-11.07, 0.66, 19.43], [-12.59, 4.82, 20.13], [-10.08, 2.05, 20.15], [-13.46, 1.31, 20.45], [-14.4, 4.04, 20.58], [-10.81, 2.17, 21.86], [-11.75, 4.98, 22.0], [-15.1, 4.15, 22.26], [-12.68, 1.42, 22.28], [-14.08, 0.09, 23.09], [-13.66, 2.96, 23.2], [-0.03, 1.77, 23.97], [-12.61, 4.35, 23.9], [-11.02, 3.47, 23.95], [-11.54, 0.67, 24.6], [-12.89, 2.85, 47.63], [-14.82, 1.52, 47.61], [-11.01, 1.5, 47.59], [-1.59, 2.9, 47.59], [-11.0, 0.15, 45.69], [-12.92, 4.22, 45.68], [-1.56, 4.22, 45.66], [-14.83, 0.17, 45.65], [-1.53, 2.88, 43.74], [-11.03, 1.51, 43.73], [-14.8, 1.5, 43.71], [-12.94, 2.89, 43.7], [-14.77, 0.15, 41.79], [-1.56, 4.23, 41.78], [-12.9, 4.22, 41.77], [-11.04, 0.18, 41.76], [-12.89, 2.88, 39.84], [-14.81, 1.51, 39.83], [-11.02, 1.5, 39.81], [-1.59, 2.9, 39.81], [-11.0, 0.15, 37.88], [-12.93, 4.23, 37.88], [-1.57, 4.22, 37.86], [-14.84, 0.18, 37.85], [-1.55, 2.88, 35.93], [-11.05, 1.51, 35.92], [-14.82, 1.5, 35.91], [-12.96, 2.9, 35.9], [-14.8, 0.15, 33.98], [-1.6, 4.23, 33.97], [-12.93, 4.22, 33.96], [-11.08, 0.18, 33.95], [-12.92, 2.88, 32.03], [-14.85, 1.51, 32.02], [-11.05, 1.5, 32.0], [-1.63, 2.9, 31.99], [-11.0, 0.22, 30.04], [-12.91, 4.26, 30.12], [-1.62, 4.2, 30.04], [-14.88, 0.11, 30.12], [-1.56, 2.85, 28.09], [-11.02, 1.57, 28.04], [-14.83, 1.5, 28.29], [-12.97, 2.87, 28.23], [-14.66, 0.47, 26.26], [-9.13, 4.29, 26.05], [-13.09, 4.23, 26.39], [-11.19, 0.08, 26.13], [-12.89, 3.75, 48.82], [-14.86, 0.59, 48.83], [-10.97, 0.63, 48.81], [-1.6, 3.79, 48.79], [-5.32, 2.85, 47.63], [-7.26, 1.52, 47.61], [-3.44, 1.5, 47.59], [-9.16, 2.9, 47.59], [-3.43, 0.15, 45.69], [-5.35, 4.22, 45.68], [-9.12, 4.22, 45.66], [-7.26, 0.17, 45.65], [-9.1, 2.88, 43.74], [-3.46, 1.51, 43.73], [-7.23, 1.5, 43.71], [-5.37, 2.89, 43.7], [-7.2, 0.15, 41.79], [-9.13, 4.23, 41.78], [-5.33, 4.22, 41.77], [-3.47, 0.18, 41.76], [-5.32, 2.88, 39.84], [-7.25, 1.51, 39.83], [-3.45, 1.5, 39.81], [-9.16, 2.9, 39.81], [-3.44, 0.15, 37.88], [-5.36, 4.23, 37.88], [-9.13, 4.22, 37.86], [-7.27, 0.18, 37.85], [-9.12, 2.88, 35.93], [-3.48, 1.51, 35.92], [-7.25, 1.5, 35.91], [-5.39, 2.9, 35.9], [-7.24, 0.15, 33.98], [-9.17, 4.23, 33.97], [-5.37, 4.22, 33.96], [-3.51, 0.18, 33.95], [-5.35, 2.88, 32.03], [-7.28, 1.51, 32.02], [-3.48, 1.5, 32.0], [-9.19, 2.9, 31.99], [-3.46, 0.17, 30.07], [-5.37, 4.22, 30.03], [-9.17, 4.24, 30.06], [-7.3, 0.17, 30.01], [-9.13, 3.01, 28.06], [-3.47, 1.44, 28.04], [-7.31, 1.57, 28.11], [-5.4, 2.83, 28.07], [-7.17, 0.3, 26.15], [-1.32, 4.35, 26.22], [-5.47, 4.16, 26.16], [-3.58, 0.03, 26.1], [-5.32, 3.75, 48.82], [-7.29, 0.59, 48.83], [-3.41, 0.63, 48.81], [-9.17, 3.79, 48.79]], "relaxed_positions_A": [[-5.75, 3.89, 7.17], [-6.65, 1.09, 7.29], [-10.28, 0.08, 7.69], [-7.44, 2.95, 7.6], [-9.03, 1.64, 8.16], [-8.5, 4.52, 8.31], [-10.02, 3.15, 9.06], [-7.67, 0.56, 9.04], [-5.89, 5.25, 9.41], [-6.85, 2.48, 9.54], [-8.28, 0.66, 10.8], [-9.24, 3.35, 10.94], [-7.55, 2.6, 11.23], [-5.05, 5.29, 11.25], [-6.58, 4.0, 11.97], [-6.03, 1.43, 12.06], [-7.57, 0.13, 12.78], [-5.04, 2.84, 12.79], [-8.41, 2.08, 13.08], [-9.39, 4.78, 13.19], [-5.74, 2.99, 14.52], [-6.73, 0.24, 14.63], [-10.09, 4.92, 14.92], [-7.57, 2.19, 14.93], [-9.11, 0.89, 15.65], [-8.55, 3.77, 15.75], [-10.09, 2.47, 16.47], [-7.57, 5.18, 16.48], [-5.89, 4.41, 16.77], [-6.87, 1.67, 16.88], [-8.26, 5.33, 18.21], [-9.25, 2.58, 18.32], [-7.57, 1.81, 18.61], [-5.04, 4.52, 18.62], [-6.58, 3.21, 19.36], [-6.03, 0.64, 19.48], [-7.58, 4.76, 20.22], [-5.07, 2.05, 20.2], [-8.41, 1.26, 20.48], [-9.4, 3.95, 20.59], [-5.77, 2.23, 21.94], [-6.74, 4.83, 22.16], [-10.19, 4.13, 22.32], [-7.54, 1.29, 22.35], [-9.08, -0.0, 23.14], [-8.51, 2.83, 23.14], [-10.08, 1.68, 23.79], [-7.66, 4.24, 23.92], [-5.98, 3.48, 24.67], [-6.85, 0.77, 24.56], [-0.71, 3.89, 7.17], [-1.61, 1.09, 7.29], [-5.23, 0.08, 7.69], [-2.39, 2.95, 7.6], [-3.98, 1.64, 8.16], [-3.46, 4.52, 8.31], [-4.98, 3.15, 9.06], [-2.63, 0.56, 9.04], [-0.84, 5.25, 9.41], [-1.81, 2.48, 9.54], [-3.24, 0.66, 10.8], [-4.2, 3.35, 10.94], [-2.51, 2.6, 11.23], [-0.0, 5.29, 11.25], [-1.53, 4.0, 11.97], [-0.98, 1.43, 12.06], [-2.52, 0.13, 12.78], [0.0, 2.84, 12.79], [-3.36, 2.08, 13.08], [-4.35, 4.78, 13.19], [-0.7, 2.99, 14.52], [-1.68, 0.24, 14.63], [-5.04, 4.92, 14.92], [-2.52, 2.19, 14.93], [-4.06, 0.89, 15.65], [-3.51, 3.77, 15.75], [-5.04, 2.47, 16.47], [-2.52, 5.18, 16.48], [-0.84, 4.41, 16.77], [-1.83, 1.67, 16.88], [-3.22, 5.33, 18.21], [-4.2, 2.58, 18.32], [-2.52, 1.81, 18.61], [0.0, 4.52, 18.62], [-1.54, 3.22, 19.33], [-0.99, 0.67, 19.44], [-2.51, 4.83, 20.16], [-0.01, 2.08, 20.17], [-3.36, 1.34, 20.46], [-4.34, 4.0, 20.57], [-0.66, 2.26, 21.88], [-1.67, 4.77, 21.96], [-4.95, 4.15, 22.28], [-2.57, 1.71, 22.29], [-4.12, 0.22, 22.89], [-3.67, 3.12, 23.26], [-5.03, 1.68, 23.99], [-2.53, 4.81, 23.86], [-1.05, 3.67, 24.41], [-1.78, 0.95, 23.95], [-10.8, 3.89, 7.17], [-11.69, 1.09, 7.29], [-0.19, 0.08, 7.69], [-12.48, 2.95, 7.6], [-14.07, 1.64, 8.16], [-13.55, 4.52, 8.31], [-15.07, 3.15, 9.06], [-12.72, 0.56, 9.04], [-10.93, 5.25, 9.41], [-11.9, 2.48, 9.54], [-13.32, 0.66, 10.8], [-14.29, 3.35, 10.94], [-12.6, 2.6, 11.23], [-10.09, 5.29, 11.25], [-11.62, 4.0, 11.97], [-11.07, 1.43, 12.06], [-12.61, 0.13, 12.78], [-10.09, 2.84, 12.79], [-13.45, 2.08, 13.08], [-14.44, 4.78, 13.19], [-10.79, 2.99, 14.52], [-11.77, 0.24, 14.63], [-15.13, 4.92, 14.92], [-12.61, 2.19, 14.93], [-14.15, 0.89, 15.65], [-13.6, 3.77, 15.75], [-15.13, 2.47, 16.47], [-12.61, 5.18, 16.48], [-10.93, 4.41, 16.77], [-11.91, 1.67, 16.88], [-13.31, 5.33, 18.21], [-14.29, 2.58, 18.32], [-12.61, 1.81, 18.61], [-10.09, 4.52, 18.62], [-11.63, 3.22, 19.34], [-11.07, 0.66, 19.41], [-12.59, 4.82, 20.15], [-10.07, 2.06, 20.17], [-13.46, 1.31, 20.45], [-14.41, 4.03, 20.58], [-10.82, 2.16, 21.86], [-11.74, 5.0, 21.99], [-15.11, 4.16, 22.28], [-12.68, 1.42, 22.3], [-14.08, 0.08, 23.08], [-13.67, 2.96, 23.21], [-0.03, 1.78, 24.02], [-12.64, 4.34, 23.95], [-11.03, 3.46, 23.95], [-11.57, 0.67, 24.6], [-12.89, 2.85, 47.63], [-14.82, 1.52, 47.61], [-11.0, 1.51, 47.6], [-1.58, 2.91, 47.59], [-10.99, 0.16, 45.69], [-12.91, 4.22, 45.68], [-1.55, 4.23, 45.66], [-14.82, 0.18, 45.65], [-1.53, 2.88, 43.74], [-11.02, 1.51, 43.73], [-14.79, 1.5, 43.72], [-12.93, 2.9, 43.7], [-14.76, 0.16, 41.79], [-1.56, 4.24, 41.78], [-12.89, 4.23, 41.77], [-11.03, 0.19, 41.76], [-12.88, 2.88, 39.84], [-14.81, 1.51, 39.83], [-11.01, 1.5, 39.82], [-1.58, 2.91, 39.81], [-11.0, 0.16, 37.89], [-12.93, 4.24, 37.88], [-1.56, 4.23, 37.86], [-14.84, 0.19, 37.86], [-1.55, 2.88, 35.93], [-11.04, 1.51, 35.93], [-14.81, 1.5, 35.91], [-12.95, 2.91, 35.9], [-14.8, 0.16, 33.98], [-1.59, 4.24, 33.97], [-12.93, 4.23, 33.96], [-11.07, 0.19, 33.95], [-12.92, 2.88, 32.03], [-14.84, 1.51, 32.02], [-11.04, 1.5, 32.01], [-1.62, 2.91, 32.0], [-11.0, 0.23, 30.03], [-12.9, 4.28, 30.12], [-1.62, 4.19, 30.03], [-14.87, 0.11, 30.13], [-1.56, 2.83, 28.08], [-11.02, 1.57, 28.02], [-14.82, 1.49, 28.29], [-12.97, 2.86, 28.25], [-14.64, 0.47, 26.25], [-9.13, 4.32, 26.07], [-13.09, 4.19, 26.4], [-11.21, 0.09, 26.14], [-12.89, 3.75, 48.82], [-14.85, 0.59, 48.84], [-10.97, 0.64, 48.81], [-1.59, 3.8, 48.8], [-5.32, 2.85, 47.63], [-7.25, 1.52, 47.61], [-3.43, 1.51, 47.6], [-9.15, 2.91, 47.59], [-3.42, 0.16, 45.69], [-5.35, 4.22, 45.68], [-9.12, 4.23, 45.66], [-7.25, 0.18, 45.65], [-9.09, 2.88, 43.74], [-3.45, 1.51, 43.73], [-7.22, 1.5, 43.72], [-5.36, 2.9, 43.7], [-7.2, 0.16, 41.79], [-9.12, 4.24, 41.78], [-5.33, 4.23, 41.77], [-3.47, 0.19, 41.76], [-5.31, 2.88, 39.84], [-7.24, 1.51, 39.83], [-3.44, 1.5, 39.82], [-9.15, 2.91, 39.81], [-3.43, 0.16, 37.89], [-5.36, 4.24, 37.88], [-9.13, 4.23, 37.86], [-7.27, 0.19, 37.86], [-9.12, 2.88, 35.93], [-3.48, 1.51, 35.93], [-7.24, 1.5, 35.91], [-5.39, 2.91, 35.9], [-7.23, 0.16, 33.98], [-9.16, 4.24, 33.97], [-5.36, 4.23, 33.96], [-3.5, 0.19, 33.95], [-5.35, 2.88, 32.03], [-7.28, 1.51, 32.02], [-3.48, 1.5, 32.01], [-9.19, 2.91, 32.0], [-3.45, 0.17, 30.07], [-5.36, 4.23, 30.03], [-9.17, 4.25, 30.07], [-7.29, 0.16, 30.03], [-9.13, 3.02, 28.08], [-3.47, 1.42, 28.03], [-7.32, 1.58, 28.14], [-5.4, 2.81, 28.1], [-7.17, 0.32, 26.18], [-1.28, 4.35, 26.23], [-5.5, 4.15, 26.21], [-3.58, -0.01, 26.11], [-5.32, 3.75, 48.82], [-7.28, 0.59, 48.84], [-3.4, 0.64, 48.81], [-9.16, 3.8, 48.8]], "largest_force_eV_per_A": 0.047}, "notes_on_the_results": {"warnings": ["Alone, the slab of Si₃Ge has states deep in its gap, as a face that isn't fully reconstructed does. Its bare levels, the dipole and the work may therefore be far from a real surface's, and so may the line-up where the crystals hardly bond.", "The crystals have begun to react or mix, and the values include that. These atoms have lost at least half of their shortest bonds to their own crystal, and are bonded to the other: 1 O of MgTiO₃ (from Ti to Si)."]}, "run_times": ["structure search with the learned potential PET-MAD and D3 (254 atoms): 639 s on 16 vCPUs (AMD EPYC).", "r²SCAN+rVV10 potentials and edges of a bulk crystal in our DFT code, 2 runs (4 to 10 atoms): 4 to 5 s each on 16 vCPUs (AMD EPYC).", "HSE06 band edges of a bulk crystal in our DFT code, 2 runs (4 to 10 atoms): 7 s each on 16 vCPUs (AMD EPYC).", "r²SCAN+rVV10 relaxation of a slab in our DFT code, 3 runs (104 to 254 atoms): 156 to 1,298 s each on 16 vCPUs (Intel Xeon).", "r²SCAN+rVV10 single point of a slab in our DFT code, 3 runs (104 to 254 atoms): 53 to 320 s each on 16 vCPUs (Intel Xeon)."]}